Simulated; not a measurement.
{"material": "P4/nmm BiOF(001) on P4₂/mnm MgF₂(100)", "family": "junctions of semiconductors and insulators", "design": {"substrate": "MgF2", "film": "BiOF", "fit": 1}, "method": "One abrupt interface between two stoichiometric slabs in vacuum, at 0 K, with the film strained to the substrate. Indices are on the axes of each space group's standard setting. Each crystal was relaxed beforehand in r²SCAN+rVV10 in VASP. The learned potential PET-MAD ranked its faces and endings, and with D3 chose the arrangement, and but for magnetic metals and some other magnets set the film's thinning and inner displacements and each slab's far face, which DFT holds as they are. r²SCAN+rVV10 in our DFT code (PAW, 480 eV, dipole correction) relaxed up to 6 Å on each side of the interface, and the same atoms of each slab alone, for up to three pairs of endings. The values are those of the pair with the highest work of separation less the cost of its two cuts, which is the potential's less what the bare slabs gain in DFT. Band edges are those of the unstrained bulk crystals in HSE06, plus any spin–orbit shift, lined up by the atoms' potentials in each slab's middle, and followed to the interface along any field there. The spin–orbit shifts of BiOF are HSE06's own, on that build. They're how far the whole zone's edges move, against the mean potential, when the coupling is turned on.", "check_against_measurements": {"summary": "The valence offsets were compared with published measurements on 103 pairs, whatever face was measured, and the conduction offsets on 40, many of them derived from measured gaps. They were 0.91 and 0.93 eV off (root mean square). Half of the valence offsets were within 0.38 eV, but 19 missed by over 1 eV, and the worst by 3.9 eV. Sorted afterwards, those with a face that is said to be made neutral by a partly filled plane, or with a warning of a field, did no better than predicting no change, and those with a gap of over 6 eV were about 1.2 eV off. The work and the dipole are unchecked. About a fifth of the library was added after this comparison: most of its magnets, ordered alloys and semimetals, every crystal of over 24 atoms, and those with Pr, Nd or a noble gas.", "properties": {"valence offset": {"bar": "missed, with a mean error in a change of 0.92 eV, against a bar of 0.35 and 1.76 for predicting no change", "least_change_taken_as_resolved": "0.95 eV"}, "conduction offset": {"bar": "missed, with a mean error in a change of 0.70 eV, against a bar of 0.35 and 1.42 for predicting no change", "least_change_taken_as_resolved": "0.95 eV"}}}, "warnings": ["Nothing tests how far the two crystals would react in time, or whether this interface could be grown. Other faces, endings or oxygen contents can give very different values."], "caution": "Some of these results are doubtful; see the notes after them.", "substrate": {"formula": "MgF2", "space_group": "P4_2/mnm", "lattice_lengths_A": [4.586, 4.586, 3.027], "face": "(100)", "cells_in_the_ending": 1, "outer_planes_before_relaxing": "F, Mg at 0.9 Å, F at 1.8 Å, F at 2.3 Å", "on_the_relaxed_bare_face": "each element's outermost atom lies at a depth of 0.0 Å for F and 1.0 Å for Mg", "hse06_gap_eV": 9.63, "r2scan_rvv10_gap_without_spin_orbit_coupling_eV": 8.14, "spin_orbit_coupling_included": false, "bare_ionisation_energy_eV": 11.62, "bare_electron_affinity_eV": 1.99}, "film": {"formula": "BiOF", "space_group": "P4/nmm", "lattice_lengths_A": [3.729, 3.729, 6.179], "face": "(001)", "cells_in_the_ending": 1, "outer_planes_before_relaxing": "F, Bi at 0.8 Å, O₂ at 2.1 Å", "on_the_relaxed_bare_face": "each element's outermost atom lies at a depth of 0.0 Å for F, 0.8 Å for Bi and 2.1 Å for O", "note": "The lattice lengths are the unstrained crystal's, and the bare levels the strained film's.", "hse06_gap_eV": 4.09, "r2scan_rvv10_gap_without_spin_orbit_coupling_eV": 3.78, "spin_orbit_coupling_included": true, "bare_ionisation_energy_eV": 7.45, "bare_electron_affinity_eV": 3.36}, "fit": "5 cells of BiOF(001) on 5 of MgF₂(100), with [110] along [01-1], in 69.4 Å² and 210 atoms; the film is strained by +4.2% and −4.2% in the plane and +0.4% along its normal", "values": {"valence_offset_eV": 2.5, "conduction_offset_eV": -3.04, "work_of_separation_J_per_m2": 0.54, "shortest_distance_across_A": 1.99, "interface_dipole_eV": -1.67, "alignment": "straddling (type I), with the lower conduction edge in BiOF and the higher valence edge in BiOF"}, "standard_errors": {}, "definitions": {"valence_offset_eV": "The film's valence edge less the substrate's.", "conduction_offset_eV": "The film's conduction edge less the substrate's.", "work_of_separation_J_per_m2": "The energy to part the interface into two relaxed slabs, with the film still strained.", "shortest_distance_across_A": "The shortest distance between an atom of the substrate and one of the film.", "interface_dipole_eV": "How far joining raises the film's levels against the substrate's, from where a common vacuum level puts them."}, "search": ["the learned potential PET-MAD, with D3's dispersion, relaxed 32 placings, and has a work of separation of 0.59 J/m² for this one", "MgF₂ ends, before relaxing and in one cell of its face, in F, Mg at 0.9 Å, F at 1.8 Å, F at 2.3 Å", "BiOF ends, before relaxing and in one cell of its face, in F, Bi at 0.8 Å, O₂ at 2.1 Å"], "other_endings": [], "bonding": "shortest distance across 1.99 Å (F–Mg, the film's atom first); contacts within 1.17 times their covalent radii and 0.7 Å of both atoms' shortest: F–Mg 4.3 per nm² at 1.99–2.03 Å", "structure": {"cell_A": [[3.027, 4.586, 0.0], [-9.08, 9.173, 0.0], [0.0, 0.0, 50.4]], "symbols": "F Mg F F Mg F F Mg F F Mg F F Mg F F Mg F F Mg F F Mg F F Mg F F Mg F F Mg F F Mg F F Mg F F Mg F F Mg F F Mg F F Mg F F Mg F F Mg F F Mg F F Mg F F Mg F F Mg F F Mg F F Mg F F Mg F F Mg F F Mg F F Mg F F Mg F F Mg F F Mg F F Mg F F Mg F F Mg F F Mg F F Mg F F Mg F F Mg F F Mg F F Bi O O Bi F F Bi O O Bi F F Bi O O Bi F F Bi O O Bi F F Bi O O Bi F F Bi O O Bi F F Bi O O Bi F F Bi O O Bi F F Bi O O Bi F F Bi O O Bi F F Bi O O Bi F F Bi O O Bi F F Bi O O Bi F F Bi O O Bi F F Bi O O Bi F", "substrate_atoms": 120, "positions_from_the_learned_potential_A": [[-6.05, 10.81, 7.05], [-4.54, 11.41, 8.03], [-6.05, 12.48, 8.87], [-4.54, 10.13, 9.49], [-6.05, 9.18, 10.37], [-7.57, 8.25, 11.25], [-6.05, 10.55, 11.77], [-4.54, 11.47, 12.68], [-6.05, 12.37, 13.58], [-4.54, 10.08, 14.06], [-6.05, 9.17, 14.97], [-7.57, 8.27, 15.87], [-6.05, 10.56, 16.36], [-4.54, 11.47, 17.26], [-6.05, 12.37, 18.17], [-4.54, 10.08, 18.65], [-6.05, 9.17, 19.55], [-7.57, 8.24, 20.41], [-6.08, 10.54, 20.98], [-4.56, 11.49, 21.81], [-6.02, 12.49, 22.71], [-4.54, 10.2, 23.26], [-6.09, 9.16, 23.95], [-7.46, 8.35, 25.01], [-3.03, 6.22, 7.05], [-1.51, 6.82, 8.03], [-3.03, 7.89, 8.87], [-1.51, 5.54, 9.49], [-3.03, 4.59, 10.37], [-1.51, 8.25, 11.25], [-3.03, 5.96, 11.77], [-1.51, 6.88, 12.68], [-3.03, 7.78, 13.58], [-1.51, 5.49, 14.06], [-3.03, 4.59, 14.97], [-1.51, 8.27, 15.87], [-3.03, 5.97, 16.36], [-1.51, 6.88, 17.26], [-3.03, 7.78, 18.17], [-1.51, 5.49, 18.65], [-3.03, 4.59, 19.55], [-1.52, 8.23, 20.46], [-3.01, 5.91, 21.0], [-1.5, 6.84, 21.91], [-3.06, 7.79, 22.69], [-1.54, 5.59, 23.47], [-3.05, 4.48, 24.32], [-1.69, 8.26, 25.1], [-6.05, 6.22, 7.05], [-4.54, 6.82, 8.03], [-6.05, 7.89, 8.87], [-4.54, 5.54, 9.49], [-3.03, 9.18, 10.37], [-4.54, 8.25, 11.25], [-3.03, 10.55, 11.77], [-4.54, 6.88, 12.68], [-6.05, 7.78, 13.58], [-4.54, 5.49, 14.06], [-3.03, 9.17, 14.97], [-4.54, 8.27, 15.87], [-3.03, 10.56, 16.36], [-4.54, 6.88, 17.26], [-6.05, 7.78, 18.17], [-4.54, 5.49, 18.65], [-3.03, 9.17, 19.55], [-4.54, 8.22, 20.43], [-3.04, 10.51, 20.97], [-4.54, 6.81, 21.84], [-6.04, 7.82, 22.62], [-4.58, 5.58, 23.43], [-3.09, 9.09, 24.08], [-4.67, 8.55, 25.04], [-0.0, 1.64, 7.05], [-7.57, 11.41, 8.03], [-0.0, 3.31, 8.87], [-7.57, 10.13, 9.49], [-0.0, 0.0, 10.37], [1.51, 3.66, 11.25], [0.0, 1.37, 11.77], [1.51, 2.29, 12.68], [0.0, 3.2, 13.58], [-7.57, 10.08, 14.06], [0.0, 0.0, 14.97], [1.51, 3.68, 15.87], [-0.0, 1.39, 16.36], [1.51, 2.29, 17.26], [0.0, 3.2, 18.17], [-7.57, 10.08, 18.65], [0.0, 0.0, 19.55], [1.52, 3.67, 20.43], [0.0, 1.38, 20.99], [1.51, 2.38, 21.87], [0.02, 3.34, 22.73], [-7.56, 10.24, 23.32], [-9.03, 9.23, 24.23], [1.61, 3.61, 25.04], [-0.0, 6.22, 7.05], [-1.51, 2.24, 8.03], [-3.03, 3.31, 8.87], [1.51, 5.54, 9.49], [-0.0, 4.59, 10.37], [-1.51, 3.66, 11.25], [0.0, 5.96, 11.77], [-1.51, 2.29, 12.68], [-3.03, 3.2, 13.58], [1.51, 5.49, 14.06], [-0.0, 4.59, 14.97], [-1.51, 3.68, 15.87], [-0.0, 5.97, 16.36], [-1.51, 2.29, 17.26], [-3.03, 3.2, 18.17], [1.51, 5.49, 18.65], [-0.0, 4.59, 19.55], [-1.52, 3.66, 20.46], [0.02, 5.94, 21.02], [-1.5, 2.33, 21.92], [-3.06, 3.26, 22.78], [1.54, 5.61, 23.41], [0.05, 4.6, 24.29], [-1.44, 3.53, 24.96], [-0.74, 2.69, 43.35], [-8.02, 10.47, 42.53], [-0.65, 0.84, 41.24], [0.86, 3.12, 41.22], [-0.98, 2.68, 39.94], [-7.86, 10.46, 39.07], [-0.93, 2.67, 37.19], [-7.89, 10.48, 36.33], [-0.63, 0.85, 35.03], [0.88, 3.14, 35.03], [-0.93, 2.68, 33.73], [-7.89, 10.47, 32.88], [-0.76, 2.81, 30.86], [-7.88, 10.51, 30.04], [2.28, 5.28, 28.51], [0.84, 3.0, 28.53], [-0.99, 2.56, 27.29], [0.25, 1.04, 26.0], [-1.34, 6.36, 43.35], [0.46, 4.96, 42.53], [-1.26, 4.51, 41.24], [0.26, 6.79, 41.22], [-1.58, 6.35, 39.94], [0.61, 4.95, 39.07], [-1.54, 6.34, 37.19], [0.58, 4.98, 36.33], [-1.23, 4.51, 35.03], [0.28, 6.81, 35.03], [-1.54, 6.35, 33.73], [0.58, 4.97, 32.88], [-1.54, 6.3, 30.99], [0.56, 4.91, 29.87], [-1.18, 4.6, 28.58], [0.35, 6.88, 28.77], [-1.6, 6.49, 27.43], [0.18, 5.6, 26.04], [-5.58, 9.11, 43.35], [-3.78, 7.71, 42.53], [-5.5, 7.26, 41.24], [-3.98, 9.54, 41.22], [-5.82, 9.1, 39.94], [-3.62, 7.71, 39.07], [-5.77, 9.09, 37.19], [-3.65, 7.73, 36.33], [-5.47, 7.27, 35.03], [-3.96, 9.56, 35.03], [-5.77, 9.1, 33.73], [-3.66, 7.72, 32.88], [-6.08, 9.06, 31.03], [-3.57, 7.63, 30.26], [-5.46, 7.26, 28.98], [-3.95, 9.56, 29.04], [-5.55, 9.05, 27.59], [-3.59, 7.87, 27.12], [-4.98, 5.44, 43.35], [-3.17, 4.05, 42.53], [-1.87, 8.18, 41.24], [-3.37, 5.87, 41.22], [-5.22, 5.43, 39.94], [-3.02, 4.04, 39.07], [-5.17, 5.43, 37.19], [-3.05, 4.06, 36.33], [-1.84, 8.18, 35.03], [-3.35, 5.89, 35.03], [-5.17, 5.43, 33.73], [-3.05, 4.05, 32.88], [-4.96, 5.68, 31.12], [-2.88, 4.07, 30.1], [-1.74, 8.29, 29.02], [-3.27, 5.93, 28.89], [-5.18, 5.44, 27.72], [-3.01, 5.2, 26.17], [-6.19, 12.78, 43.35], [-4.38, 11.38, 42.53], [-6.1, 10.93, 41.24], [-7.61, 8.63, 41.22], [-6.43, 12.77, 39.94], [-4.23, 11.37, 39.07], [-6.38, 12.76, 37.19], [-4.26, 11.4, 36.33], [-6.08, 10.94, 35.03], [-7.59, 8.64, 35.03], [-6.38, 12.77, 33.73], [-4.26, 11.39, 32.88], [-6.63, 12.46, 30.91], [-4.29, 11.49, 30.19], [-6.09, 10.87, 28.83], [-7.63, 8.59, 28.76], [-6.26, 12.64, 27.39], [-4.28, 10.88, 26.74]], "relaxed_positions_A": [[-6.05, 10.81, 7.05], [-4.54, 11.41, 8.03], [-6.05, 12.48, 8.87], [-4.54, 10.13, 9.49], [-6.05, 9.18, 10.37], [-7.57, 8.25, 11.25], [-6.05, 10.55, 11.77], [-4.54, 11.47, 12.68], [-6.05, 12.37, 13.58], [-4.54, 10.08, 14.06], [-6.05, 9.17, 14.97], [-7.57, 8.27, 15.87], [-6.05, 10.56, 16.36], [-4.54, 11.47, 17.26], [-6.05, 12.37, 18.17], [-4.54, 10.08, 18.65], [-6.05, 9.17, 19.55], [-7.57, 8.24, 20.41], [-6.08, 10.54, 20.98], [-4.56, 11.5, 21.82], [-6.02, 12.49, 22.71], [-4.53, 10.2, 23.26], [-6.09, 9.16, 23.95], [-7.46, 8.36, 25.01], [-3.03, 6.22, 7.05], [-1.51, 6.82, 8.03], [-3.03, 7.89, 8.87], [-1.51, 5.54, 9.49], [-3.03, 4.59, 10.37], [-1.51, 8.25, 11.25], [-3.03, 5.96, 11.77], [-1.51, 6.88, 12.68], [-3.03, 7.78, 13.58], [-1.51, 5.49, 14.06], [-3.03, 4.59, 14.97], [-1.51, 8.27, 15.87], [-3.03, 5.97, 16.36], [-1.51, 6.88, 17.26], [-3.03, 7.78, 18.17], [-1.51, 5.49, 18.65], [-3.03, 4.59, 19.55], [-1.52, 8.23, 20.46], [-3.01, 5.91, 21.0], [-1.5, 6.84, 21.92], [-3.06, 7.8, 22.69], [-1.55, 5.59, 23.48], [-3.04, 4.47, 24.33], [-1.68, 8.25, 25.1], [-6.05, 6.22, 7.05], [-4.54, 6.82, 8.03], [-6.05, 7.89, 8.87], [-4.54, 5.54, 9.49], [-3.03, 9.18, 10.37], [-4.54, 8.25, 11.25], [-3.03, 10.55, 11.77], [-4.54, 6.88, 12.68], [-6.05, 7.78, 13.58], [-4.54, 5.49, 14.06], [-3.03, 9.17, 14.97], [-4.54, 8.27, 15.87], [-3.03, 10.56, 16.36], [-4.54, 6.88, 17.26], [-6.05, 7.78, 18.17], [-4.54, 5.49, 18.65], [-3.03, 9.17, 19.55], [-4.54, 8.22, 20.43], [-3.04, 10.51, 20.97], [-4.54, 6.82, 21.85], [-6.04, 7.83, 22.62], [-4.57, 5.58, 23.43], [-3.08, 9.09, 24.1], [-4.67, 8.53, 25.02], [-0.0, 1.64, 7.05], [-7.57, 11.41, 8.03], [-0.0, 3.31, 8.87], [-7.57, 10.13, 9.49], [-0.0, 0.0, 10.37], [1.51, 3.66, 11.25], [0.0, 1.37, 11.77], [1.51, 2.29, 12.68], [0.0, 3.2, 13.58], [-7.57, 10.08, 14.06], [0.0, 0.0, 14.97], [1.51, 3.68, 15.87], [0.0, 1.39, 16.36], [1.51, 2.29, 17.26], [0.0, 3.2, 18.17], [-7.57, 10.08, 18.65], [0.0, 0.0, 19.55], [1.52, 3.67, 20.42], [0.0, 1.39, 21.0], [1.51, 2.38, 21.88], [0.02, 3.34, 22.72], [-7.56, 10.24, 23.32], [-9.04, 9.23, 24.24], [1.61, 3.6, 25.03], [-0.0, 6.22, 7.05], [-1.51, 2.24, 8.03], [-3.03, 3.31, 8.87], [1.51, 5.54, 9.49], [-0.0, 4.59, 10.37], [-1.51, 3.66, 11.25], [0.0, 5.96, 11.77], [-1.51, 2.29, 12.68], [-3.03, 3.2, 13.58], [1.51, 5.49, 14.06], [0.0, 4.59, 14.97], [-1.51, 3.68, 15.87], [0.0, 5.97, 16.36], [-1.51, 2.29, 17.26], [-3.03, 3.2, 18.17], [1.51, 5.49, 18.65], [0.0, 4.59, 19.55], [-1.52, 3.66, 20.45], [0.01, 5.94, 21.02], [-1.5, 2.34, 21.93], [-3.06, 3.26, 22.77], [1.54, 5.61, 23.4], [0.05, 4.59, 24.3], [-1.44, 3.51, 24.95], [-0.74, 2.7, 43.35], [-8.01, 10.48, 42.53], [-0.65, 0.85, 41.24], [0.87, 3.13, 41.22], [-0.98, 2.69, 39.94], [-7.86, 10.47, 39.06], [-0.93, 2.68, 37.18], [-7.89, 10.49, 36.33], [-0.63, 0.86, 35.03], [0.89, 3.15, 35.02], [-0.93, 2.69, 33.73], [-7.89, 10.48, 32.88], [-0.77, 2.81, 30.86], [-7.88, 10.51, 30.04], [2.29, 5.29, 28.53], [0.84, 3.0, 28.55], [-0.98, 2.58, 27.31], [0.24, 1.04, 26.0], [-1.34, 6.37, 43.35], [0.46, 4.97, 42.53], [-1.26, 4.52, 41.24], [0.26, 6.8, 41.22], [-1.58, 6.36, 39.94], [0.62, 4.96, 39.06], [-1.53, 6.35, 37.18], [0.59, 4.99, 36.33], [-1.23, 4.53, 35.03], [0.28, 6.82, 35.02], [-1.53, 6.36, 33.73], [0.58, 4.98, 32.88], [-1.48, 6.35, 30.98], [0.56, 4.92, 29.9], [-1.18, 4.6, 28.6], [0.36, 6.9, 28.78], [-1.6, 6.48, 27.45], [0.18, 5.56, 26.06], [-5.58, 9.12, 43.35], [-3.78, 7.73, 42.53], [-5.5, 7.27, 41.24], [-3.98, 9.55, 41.22], [-5.82, 9.11, 39.94], [-3.62, 7.72, 39.06], [-5.77, 9.11, 37.18], [-3.65, 7.74, 36.33], [-5.47, 7.28, 35.03], [-3.96, 9.57, 35.02], [-5.77, 9.11, 33.73], [-3.65, 7.73, 32.88], [-6.05, 9.06, 31.02], [-3.57, 7.65, 30.25], [-5.46, 7.26, 28.97], [-3.95, 9.56, 29.02], [-5.55, 9.05, 27.6], [-3.6, 7.85, 27.12], [-4.97, 5.45, 43.35], [-3.17, 4.06, 42.53], [-1.86, 8.19, 41.24], [-3.37, 5.88, 41.22], [-5.21, 5.44, 39.94], [-3.02, 4.05, 39.06], [-5.17, 5.44, 37.18], [-3.05, 4.07, 36.33], [-1.84, 8.19, 35.03], [-3.35, 5.9, 35.02], [-5.17, 5.44, 33.73], [-3.05, 4.06, 32.88], [-5.03, 5.66, 31.1], [-2.89, 4.06, 30.12], [-1.75, 8.3, 29.01], [-3.28, 5.93, 28.89], [-5.18, 5.45, 27.72], [-3.0, 5.17, 26.19], [-6.18, 12.79, 43.35], [-4.38, 11.39, 42.53], [-6.1, 10.94, 41.24], [-7.61, 8.64, 41.22], [-6.42, 12.78, 39.94], [-4.23, 11.39, 39.06], [-6.38, 12.77, 37.18], [-4.26, 11.41, 36.33], [-6.07, 10.95, 35.03], [-7.59, 8.65, 35.02], [-6.38, 12.78, 33.73], [-4.26, 11.4, 32.88], [-6.63, 12.49, 30.9], [-4.28, 11.47, 30.2], [-6.09, 10.87, 28.84], [-7.63, 8.59, 28.76], [-6.25, 12.65, 27.42], [-4.29, 10.89, 26.75]], "largest_force_eV_per_A": 0.073}, "notes_on_the_results": {"warnings": ["The joined cell has rearranged, moving an atom of F in BiOF by 1.2 Å, and another search could end elsewhere.", "The crystals have begun to react or mix, and the values include that. These atoms have lost at least half of their shortest bonds to their own crystal, and are bonded to the other: 2 F of BiOF (from Bi to Mg).", "The comparison with measurements had no search of the whole zone, and took every spin–orbit shift from r²SCAN, so it doesn't test how the edges of BiOF are found here."]}, "run_times": ["structure search with the learned potential PET-MAD and D3 (210 atoms): 497 s on 16 vCPUs (AMD EPYC).", "r²SCAN+rVV10 potentials and edges of a bulk crystal in our DFT code, 2 runs (6 atoms): 3 to 4 s each on 16 vCPUs (AMD EPYC).", "HSE06 band edges of a bulk crystal in our DFT code, 2 runs (6 atoms): 5 to 6 s each on 16 vCPUs (AMD EPYC, Intel Xeon).", "r²SCAN+rVV10 relaxation of a slab in our DFT code, 3 runs (90 to 210 atoms): 244 to 520 s each on 16 vCPUs (Intel Xeon).", "r²SCAN+rVV10 single point of a slab in our DFT code, 3 runs (90 to 210 atoms): 56 to 185 s each on 16 vCPUs (Intel Xeon).", "HSE06 band edges of MgF₂, at listed points and over the zone, in our DFT code (6 atoms): 9 s on 16 vCPUs (AMD EPYC).", "HSE06 band edges of BiOF, at listed points and over the zone, in our DFT code (6 atoms): 12 s on 16 vCPUs (AMD EPYC).", "HSE06 band edges of BiOF over the zone, without and with spin–orbit coupling, each started from r²SCAN, in our DFT code (6 atoms): 38 s on 16 vCPUs (Intel Xeon)."]}